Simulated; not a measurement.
{"material": "P6₃mc CdSe(11-20) on Pm-3m Ca₃SnO(110)", "family": "junctions of semiconductors and insulators", "design": {"substrate": "Ca3SnO", "film": "CdSe", "fit": 1}, "method": "One abrupt interface between two stoichiometric slabs in vacuum, at 0 K, with the film strained to the substrate. Indices are on the axes of each space group's standard setting. Each crystal was relaxed beforehand in r²SCAN+rVV10 in VASP. The learned potential PET-MAD ranked its faces and endings, and with D3 chose the arrangement, and but for magnetic metals and some other magnets set the film's thinning and inner displacements and each slab's far face, which DFT holds as they are. r²SCAN+rVV10 in our DFT code (PAW, 480 eV, dipole correction) relaxed up to 6 Å on each side of the interface, and the same atoms of each slab alone, for up to three pairs of endings. The values are those of the pair with the highest work of separation less the cost of its two cuts, which is the potential's less what the bare slabs gain in DFT. Band edges are those of the unstrained bulk crystals in HSE06, plus any spin–orbit shift from r²SCAN in VASP, lined up by the atoms' potentials in each slab's middle, and followed to the interface along any field there.", "check_against_measurements": {"summary": "The valence offsets were compared with published measurements on 103 pairs, whatever face was measured, and the conduction offsets on 40, many of them derived from measured gaps. They were 0.91 and 0.93 eV off (root mean square). Half of the valence offsets were within 0.38 eV, but 19 missed by over 1 eV, and the worst by 3.9 eV. Sorted afterwards, those with a face that is said to be made neutral by a partly filled plane, or with a warning of a field, did no better than predicting no change, and those with a gap of over 6 eV were about 1.2 eV off. The work and the dipole are unchecked. About a fifth of the library was added after this comparison: most of its magnets, ordered alloys and semimetals, every crystal of over 24 atoms, and those with Pr, Nd or a noble gas.", "properties": {"valence offset": {"bar": "missed, with a mean error in a change of 0.92 eV, against a bar of 0.35 and 1.76 for predicting no change", "least_change_taken_as_resolved": "0.95 eV"}, "conduction offset": {"bar": "missed, with a mean error in a change of 0.70 eV, against a bar of 0.35 and 1.42 for predicting no change", "least_change_taken_as_resolved": "0.95 eV"}}}, "warnings": ["Nothing tests how far the two crystals would react in time, or whether this interface could be grown. Other faces, endings or oxygen contents can give very different values."], "caution": "Some of these results are doubtful; see the notes after them.", "substrate": {"formula": "Ca3SnO", "space_group": "Pm-3m", "lattice_lengths_A": [4.809, 4.809, 4.809], "face": "(110)", "cells_in_the_ending": 1, "outer_planes_before_relaxing": "Ca, CaSnO at 1.7 Å (the cut goes through a plane of Ca₂, and leaves it partly filled, with Ca)", "on_the_relaxed_bare_face": "each element's outermost atom lies at a depth of 0.0 Å for Ca, 1.4 Å for O and 1.4 Å for Sn", "hse06_gap_eV": 0.24, "r2scan_rvv10_gap_without_spin_orbit_coupling_eV": 0.12, "spin_orbit_coupling_included": true, "bare_ionisation_energy_eV": 1.86, "bare_electron_affinity_eV": 1.62}, "film": {"formula": "CdSe", "space_group": "P6_3mc", "lattice_lengths_A": [4.328, 4.328, 7.049], "face": "(11-20)", "cells_in_the_ending": 1, "outer_planes_before_relaxing": "Cd₂Se₂, Cd₂Se₂ at 2.2 Å", "on_the_relaxed_bare_face": "each element's outermost atom lies at a depth of 0.0 Å for Se and 0.7 Å for Cd", "note": "The lattice lengths are the unstrained crystal's, and the bare levels the strained film's.", "hse06_gap_eV": 1.46, "r2scan_rvv10_gap_without_spin_orbit_coupling_eV": 1.08, "spin_orbit_coupling_included": true, "bare_ionisation_energy_eV": 6.04, "bare_electron_affinity_eV": 4.58}, "fit": "2 cells of CdSe(11-20) on 3 of Ca₃SnO(110), with [0001] along [1-10], in 98.1 Å² and 193 atoms; the film is strained by −3.5% and −3.8% in the plane and +4.3% along its normal", "values": {"valence_offset_eV": -1.95, "conduction_offset_eV": -0.73, "work_of_separation_J_per_m2": 1.17, "shortest_distance_across_A": 2.71, "interface_dipole_eV": 2.23, "alignment": "a broken gap (type III), with the lower conduction edge in CdSe and the higher valence edge in Ca₃SnO"}, "standard_errors": {"valence_offset_eV": 0.2, "conduction_offset_eV": 0.2, "interface_dipole_eV": 0.2}, "definitions": {"valence_offset_eV": "The film's valence edge less the substrate's.", "conduction_offset_eV": "The film's conduction edge less the substrate's.", "work_of_separation_J_per_m2": "The energy to part the interface into two relaxed slabs, with the film still strained.", "shortest_distance_across_A": "The shortest distance between an atom of the substrate and one of the film.", "interface_dipole_eV": "How far joining raises the film's levels against the substrate's, from where a common vacuum level puts them.", "standard_errors": "Rough allowances for tied endings, a field in a slab, charge in r²SCAN's bands or a semimetal's gap on the k-mesh. They aren't statistical, and leave out the method's own error."}, "search": ["the learned potential PET-MAD, with D3's dispersion, relaxed 32 placings, and has a work of separation of 1.20 J/m² for this one", "Ca₃SnO ends, before relaxing and in one cell of its face, in Ca, CaSnO at 1.7 Å (the cut goes through a plane of Ca₂, and leaves it partly filled, with Ca)", "CdSe ends, before relaxing and in one cell of its face, in Cd₂Se₂, Cd₂Se₂ at 2.2 Å"], "other_endings": [], "bonding": "shortest distance across 2.71 Å (Cd–Sn, the film's atom first); contacts within 1.17 times their covalent radii and 0.7 Å of both atoms' shortest: Cd–Sn 3.1 per nm² at 2.71–3.10 Å, Se–Sn 1.0 per nm² at 2.75 Å, Se–Ca 12.2 per nm² at 2.78–3.30 Å, Cd–Ca 3.1 per nm² at 3.25–3.57 Å", "structure": {"cell_A": [[0.0, 6.801, 0.0], [-14.426, 0.0, 0.0], [0.0, 0.0, 60.48]], "symbols": "Ca Ca Sn O Ca Ca Ca Sn O Ca Ca Ca Sn O Ca Ca Ca Sn O Ca Ca Ca Sn O Ca Ca Ca Sn O Ca Ca Ca Sn O Ca Ca Ca Sn O Ca Ca Ca Sn O Ca Ca Ca Sn O Ca Ca Ca Sn O Ca Ca Ca Sn O Ca Ca Ca Sn O Ca Ca Ca Sn O Ca Ca Ca Sn O Ca Ca Ca Sn O Ca Ca Ca Sn O Ca Ca Ca Sn O Ca Ca Ca Sn O Ca Ca Ca Sn O Ca Ca Ca Sn O Ca Cd Cd Se Se Cd Cd Se Se Cd Cd Se Se Cd Cd Se Se Cd Cd Se Se Cd Cd Se Se Cd Cd Se Se Cd Cd Se Se Cd Cd Se Se Cd Cd Se Se Cd Cd Se Se Cd Cd Se Se Cd Cd Se Se Cd Cd Se Se Cd Cd Se Se Cd Cd Se Se Cd Cd Se Se Cd Cd Se Se Cd Cd Se Se Cd Cd Se Se Cd Cd Se Se Cd Cd Se Se", "substrate_atoms": 105, "positions_from_the_learned_potential_A": [[-7.22, 5.44, 6.64], [-9.62, 3.31, 7.95], [-9.62, 6.73, 8.05], [-7.22, 3.6, 7.99], [-7.21, 1.62, 9.48], [-7.21, 5.02, 9.83], [-9.62, 0.03, 11.39], [-9.62, 3.36, 11.4], [-7.22, 6.8, 11.42], [-7.21, 5.1, 13.08], [-7.21, 1.7, 13.08], [-9.62, 3.4, 14.78], [-9.62, 0.0, 14.78], [-7.21, 3.4, 14.78], [-7.21, 1.7, 16.48], [-7.21, 5.1, 16.48], [-9.62, 0.0, 18.18], [-9.62, 3.4, 18.18], [-7.21, 0.0, 18.18], [-7.21, 5.1, 19.88], [-7.21, 1.7, 19.88], [-9.62, 3.4, 21.58], [-9.62, 0.0, 21.58], [-7.21, 3.4, 21.58], [-7.21, 1.7, 23.28], [-7.21, 5.1, 23.28], [-9.59, 0.03, 24.94], [-9.59, 3.39, 24.88], [-7.18, 0.01, 24.94], [-7.18, 5.09, 26.64], [-7.17, 1.72, 26.82], [-9.63, 3.23, 28.18], [-9.58, 6.62, 28.09], [-7.2, 3.56, 28.27], [-7.54, 4.97, 30.14], [-2.41, 5.44, 6.64], [-4.81, 3.31, 7.95], [-4.81, 6.73, 8.05], [-2.41, 3.6, 7.99], [-2.41, 1.62, 9.48], [-2.41, 5.02, 9.83], [-4.81, 0.03, 11.39], [-4.81, 3.36, 11.4], [-2.41, 6.8, 11.42], [-2.4, 5.1, 13.08], [-2.4, 1.7, 13.08], [-4.81, 3.4, 14.78], [-4.81, 0.0, 14.78], [-2.4, 3.4, 14.78], [-2.4, 1.7, 16.48], [-2.4, 5.1, 16.48], [-4.81, 0.0, 18.18], [-4.81, 3.4, 18.18], [-2.4, 0.0, 18.18], [-2.4, 5.1, 19.88], [-2.4, 1.7, 19.88], [-4.81, 3.4, 21.58], [-4.81, 0.0, 21.58], [-2.4, 3.4, 21.58], [-2.4, 1.7, 23.28], [-2.4, 5.1, 23.28], [-4.8, 0.0, 24.96], [-4.8, 3.36, 25.02], [-2.43, 6.8, 24.97], [-2.39, 5.06, 26.66], [-2.44, 1.69, 26.88], [-4.8, 3.49, 28.54], [-4.87, 0.2, 28.37], [-2.39, 3.55, 28.36], [-2.07, 4.97, 30.16], [-12.03, 5.44, 6.64], [-0.0, 3.31, 7.95], [-0.0, 6.73, 8.05], [-12.03, 3.6, 7.99], [-12.02, 1.62, 9.48], [-12.02, 5.02, 9.83], [-0.0, 0.03, 11.39], [-0.0, 3.36, 11.4], [-12.02, 6.8, 11.42], [-12.02, 5.1, 13.08], [-12.02, 1.7, 13.08], [0.0, 3.4, 14.78], [0.0, 0.0, 14.78], [-12.02, 3.4, 14.78], [-12.02, 1.7, 16.48], [-12.02, 5.1, 16.48], [0.0, 0.0, 18.18], [0.0, 3.4, 18.18], [-12.02, 0.0, 18.18], [-12.02, 5.1, 19.88], [-12.02, 1.7, 19.88], [0.0, 3.4, 21.58], [0.0, 0.0, 21.58], [-12.02, 3.4, 21.58], [-12.02, 1.7, 23.28], [-12.02, 5.1, 23.28], [-0.03, 0.04, 24.95], [-0.04, 3.38, 24.91], [-12.04, 6.79, 24.91], [-12.05, 4.98, 26.5], [-12.03, 1.56, 26.77], [-14.37, 3.18, 28.34], [-0.02, 6.6, 28.15], [-12.05, 3.42, 28.12], [-11.99, 5.02, 29.8], [-5.22, 1.92, 53.14], [-6.72, 5.32, 53.14], [-4.5, 6.37, 53.84], [-7.45, 2.97, 53.84], [-8.4, 2.32, 51.49], [-3.54, 5.72, 51.5], [-8.23, 6.47, 51.35], [-3.71, 3.07, 51.35], [-4.8, 2.27, 49.1], [-7.13, 5.67, 49.09], [-4.64, 6.46, 49.18], [-7.3, 3.05, 49.18], [-8.36, 2.3, 46.89], [-3.58, 5.7, 46.89], [-8.3, 6.48, 46.89], [-3.64, 3.08, 46.89], [-4.75, 2.3, 44.63], [-7.19, 5.7, 44.63], [-4.69, 6.48, 44.63], [-7.25, 3.08, 44.63], [-8.36, 2.3, 42.38], [-3.58, 5.7, 42.38], [-8.3, 6.48, 42.38], [-3.64, 3.08, 42.38], [-4.75, 2.3, 40.12], [-7.19, 5.7, 40.12], [-4.69, 6.48, 40.12], [-7.25, 3.08, 40.12], [-8.36, 2.3, 37.86], [-3.58, 5.7, 37.86], [-8.3, 6.48, 37.86], [-3.64, 3.08, 37.86], [-4.61, 2.38, 35.52], [-7.19, 5.72, 35.55], [-4.68, 6.52, 35.56], [-7.13, 3.08, 35.57], [-7.92, 2.31, 33.11], [-3.78, 5.5, 33.35], [-8.1, 6.38, 33.0], [-3.86, 2.89, 33.01], [-6.17, 1.69, 30.9], [-9.85, 0.78, 30.62], [-4.79, 5.5, 30.71], [-9.8, 3.45, 30.95], [-12.43, 1.92, 53.14], [-13.93, 5.32, 53.14], [-11.71, 6.37, 53.84], [-0.23, 2.97, 53.84], [-1.19, 2.32, 51.49], [-10.75, 5.72, 51.5], [-1.02, 6.47, 51.35], [-10.92, 3.07, 51.35], [-12.01, 2.27, 49.1], [-14.35, 5.67, 49.09], [-11.85, 6.46, 49.18], [-0.09, 3.05, 49.18], [-1.14, 2.3, 46.89], [-10.8, 5.7, 46.89], [-1.08, 6.48, 46.89], [-10.86, 3.08, 46.89], [-11.96, 2.3, 44.63], [-14.4, 5.7, 44.63], [-11.9, 6.48, 44.63], [-0.04, 3.08, 44.63], [-1.14, 2.3, 42.38], [-10.8, 5.7, 42.38], [-1.08, 6.48, 42.38], [-10.86, 3.08, 42.38], [-11.96, 2.3, 40.12], [-14.4, 5.7, 40.12], [-11.9, 6.48, 40.12], [-0.04, 3.08, 40.12], [-1.14, 2.3, 37.86], [-10.8, 5.7, 37.86], [-1.08, 6.48, 37.86], [-10.86, 3.08, 37.86], [-12.25, 2.19, 35.9], [-0.24, 5.75, 35.43], [-12.14, 6.42, 35.76], [-0.22, 3.1, 35.5], [-1.42, 2.21, 33.38], [-10.43, 5.67, 33.94], [-1.26, 6.39, 32.97], [-10.34, 3.09, 34.35], [-11.99, 2.67, 32.47], [-14.29, 0.67, 30.73], [-12.01, 0.01, 32.05], [-14.24, 3.35, 31.3]], "relaxed_positions_A": [[-7.22, 5.44, 6.64], [-9.62, 3.31, 7.95], [-9.62, 6.73, 8.05], [-7.22, 3.6, 7.99], [-7.21, 1.62, 9.48], [-7.21, 5.02, 9.83], [-9.62, 0.03, 11.39], [-9.62, 3.36, 11.4], [-7.22, 6.8, 11.42], [-7.21, 5.1, 13.08], [-7.21, 1.7, 13.08], [-9.62, 3.4, 14.78], [-9.62, 0.0, 14.78], [-7.21, 3.4, 14.78], [-7.21, 1.7, 16.48], [-7.21, 5.1, 16.48], [-9.62, 0.0, 18.18], [-9.62, 3.4, 18.18], [-7.21, 0.0, 18.18], [-7.21, 5.1, 19.88], [-7.21, 1.7, 19.88], [-9.62, 3.4, 21.58], [-9.62, 0.0, 21.58], [-7.21, 3.4, 21.58], [-7.21, 1.7, 23.28], [-7.21, 5.1, 23.28], [-9.6, 0.03, 24.94], [-9.6, 3.39, 24.9], [-7.18, 0.01, 24.95], [-7.21, 5.09, 26.64], [-7.2, 1.71, 26.83], [-9.66, 3.24, 28.18], [-9.6, 6.62, 28.1], [-7.21, 3.55, 28.28], [-7.55, 4.95, 30.15], [-2.41, 5.44, 6.64], [-4.81, 3.31, 7.95], [-4.81, 6.73, 8.05], [-2.41, 3.6, 7.99], [-2.41, 1.62, 9.48], [-2.41, 5.02, 9.83], [-4.81, 0.03, 11.39], [-4.81, 3.36, 11.4], [-2.41, 6.8, 11.42], [-2.4, 5.1, 13.08], [-2.4, 1.7, 13.08], [-4.81, 3.4, 14.78], [-4.81, 0.0, 14.78], [-2.4, 3.4, 14.78], [-2.4, 1.7, 16.48], [-2.4, 5.1, 16.48], [-4.81, 0.0, 18.18], [-4.81, 3.4, 18.18], [-2.4, 0.0, 18.18], [-2.4, 5.1, 19.88], [-2.4, 1.7, 19.88], [-4.81, 3.4, 21.58], [-4.81, 0.0, 21.58], [-2.4, 3.4, 21.58], [-2.4, 1.7, 23.28], [-2.4, 5.1, 23.28], [-4.81, 0.0, 24.96], [-4.8, 3.36, 25.04], [-2.43, 6.8, 24.97], [-2.38, 5.06, 26.65], [-2.41, 1.7, 26.86], [-4.79, 3.49, 28.52], [-4.86, 0.19, 28.42], [-2.38, 3.57, 28.34], [-2.06, 4.98, 30.14], [-12.03, 5.44, 6.64], [-0.0, 3.31, 7.95], [-0.0, 6.73, 8.05], [-12.03, 3.6, 7.99], [-12.02, 1.62, 9.48], [-12.02, 5.02, 9.83], [-0.0, 0.03, 11.39], [-0.0, 3.36, 11.4], [-12.02, 6.8, 11.42], [-12.02, 5.1, 13.08], [-12.02, 1.7, 13.08], [0.0, 3.4, 14.78], [0.0, 0.0, 14.78], [-12.02, 3.4, 14.78], [-12.02, 1.7, 16.48], [-12.02, 5.1, 16.48], [0.0, 0.0, 18.18], [0.0, 3.4, 18.18], [-12.02, 0.0, 18.18], [-12.02, 5.1, 19.88], [-12.02, 1.7, 19.88], [0.0, 3.4, 21.58], [0.0, 0.0, 21.58], [-12.02, 3.4, 21.58], [-12.02, 1.7, 23.28], [-12.02, 5.1, 23.28], [-0.03, 0.04, 24.93], [-0.03, 3.38, 24.94], [-12.03, 6.8, 24.92], [-12.05, 4.99, 26.5], [-12.03, 1.58, 26.76], [-14.37, 3.19, 28.33], [-0.02, 6.6, 28.15], [-12.06, 3.43, 28.11], [-12.0, 5.03, 29.8], [-5.2, 1.9, 53.16], [-6.71, 5.3, 53.15], [-4.48, 6.35, 53.86], [-7.43, 2.95, 53.85], [-8.39, 2.3, 51.51], [-3.52, 5.7, 51.52], [-8.22, 6.45, 51.36], [-3.69, 3.05, 51.37], [-4.79, 2.25, 49.11], [-7.12, 5.65, 49.11], [-4.62, 6.44, 49.2], [-7.28, 3.03, 49.2], [-8.34, 2.28, 46.91], [-3.57, 5.68, 46.91], [-8.28, 6.46, 46.91], [-3.63, 3.06, 46.91], [-4.74, 2.28, 44.65], [-7.17, 5.68, 44.65], [-4.67, 6.46, 44.65], [-7.24, 3.06, 44.65], [-8.34, 2.28, 42.39], [-3.57, 5.68, 42.39], [-8.28, 6.46, 42.39], [-3.63, 3.06, 42.39], [-4.74, 2.28, 40.13], [-7.17, 5.68, 40.14], [-4.67, 6.46, 40.13], [-7.24, 3.06, 40.13], [-8.34, 2.28, 37.88], [-3.57, 5.68, 37.88], [-8.28, 6.46, 37.88], [-3.63, 3.06, 37.88], [-4.62, 2.36, 35.53], [-7.18, 5.7, 35.54], [-4.66, 6.49, 35.59], [-7.13, 3.05, 35.6], [-7.82, 2.3, 33.06], [-3.72, 5.5, 33.38], [-8.08, 6.36, 33.04], [-3.89, 2.9, 33.04], [-6.19, 1.66, 30.81], [-9.82, 0.79, 30.63], [-4.79, 5.46, 30.71], [-9.85, 3.47, 30.94], [-12.41, 1.9, 53.16], [-13.92, 5.3, 53.15], [-11.69, 6.35, 53.86], [-0.22, 2.95, 53.85], [-1.17, 2.3, 51.51], [-10.73, 5.7, 51.52], [-1.01, 6.45, 51.36], [-10.91, 3.05, 51.37], [-12.0, 2.25, 49.11], [-14.33, 5.65, 49.11], [-11.84, 6.44, 49.2], [-0.07, 3.03, 49.2], [-1.13, 2.28, 46.91], [-10.78, 5.68, 46.91], [-1.07, 6.46, 46.91], [-10.84, 3.06, 46.91], [-11.95, 2.28, 44.65], [-14.39, 5.68, 44.65], [-11.89, 6.46, 44.65], [-0.02, 3.06, 44.65], [-1.13, 2.28, 42.39], [-10.78, 5.68, 42.39], [-1.07, 6.46, 42.39], [-10.84, 3.06, 42.39], [-11.95, 2.28, 40.13], [-14.39, 5.68, 40.14], [-11.89, 6.46, 40.13], [-0.02, 3.06, 40.13], [-1.13, 2.28, 37.88], [-10.78, 5.68, 37.88], [-1.07, 6.46, 37.88], [-10.84, 3.06, 37.88], [-12.23, 2.21, 35.87], [-0.2, 5.74, 35.43], [-12.11, 6.42, 35.79], [-0.23, 3.09, 35.53], [-1.44, 2.22, 33.37], [-10.43, 5.65, 33.92], [-1.23, 6.4, 33.01], [-10.31, 3.06, 34.34], [-11.99, 2.66, 32.47], [-14.28, 0.68, 30.71], [-12.01, 0.02, 32.05], [-14.26, 3.35, 31.32]], "largest_force_eV_per_A": 0.043}, "notes_on_the_results": {"warnings": ["Ca₃SnO's bare levels, and so the dipole, are those of its partly filled plane, and may be far from a real surface's. So may the line-up, where the crystals hardly bond.", "r²SCAN all but closes Ca₃SnO's gap, so its edges are less sure.", "In r²SCAN's narrower gaps the two crystals' bands overlap, so charge that passes between them may make the offsets too small.", "The joined cell has rearranged, moving an atom of Cd in CdSe by 3.3 Å, and another search could end elsewhere.", "The crystals have begun to react or mix, and the values include that. These atoms have lost at least half of their shortest bonds to their own crystal, and are bonded to the other: 1 Cd of CdSe (from Se to Sn)."]}, "run_times": ["structure search with the learned potential PET-MAD and D3 (193 atoms): 476 s on 16 vCPUs (AMD EPYC).", "r²SCAN+rVV10 potentials and edges of a bulk crystal in our DFT code, 2 runs (4 to 5 atoms): 4 to 6 s each on 16 vCPUs (AMD EPYC).", "HSE06 band edges of a bulk crystal in our DFT code, 2 runs (4 to 5 atoms): 8 to 26 s each on 16 vCPUs (AMD EPYC, Intel Xeon).", "r²SCAN+rVV10 relaxation of a slab in our DFT code (193 atoms): 930 s on 60 vCPUs (AMD EPYC).", "r²SCAN+rVV10 single point of a slab in our DFT code (193 atoms): 435 s on 60 vCPUs (AMD EPYC).", "r²SCAN+rVV10 relaxation of a slab in our DFT code, 2 runs (88 to 105 atoms): 141 to 215 s each on 16 vCPUs (AMD EPYC, Intel Xeon).", "r²SCAN+rVV10 single point of a slab in our DFT code, 2 runs (88 to 105 atoms): 98 to 143 s each on 16 vCPUs (AMD EPYC)."]}